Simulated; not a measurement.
{"series": "Adsorption of compounds of Hf on fluorinated bixbyite In₂O₃(111), with 3.4 bridging F per nm²", "what_changes": "the ligands", "about": "These values are gathered from the members' own records, and the series may have further members that aren't given here. A pair of members is compared in the methods that have both. The methods disagree on it if two put it in opposite orders, each by more than any stated margin, and it's otherwise too close to tell if one is within that margin. Signs are counted likewise. A percentage is null where the mean size is within the margin. Agreement between methods doesn't show that they're right.", "quantities": [{"quantity": "adsorption energy, in eV", "methods_and_checks": ["Plane-wave PAW DFT, with one adsorbate in a periodic slab's cell. A learned potential proposed the poses, r²SCAN+rVV10 relaxed the best, and the other functionals took its lowest structure, which they relaxed again on metals and left as it was elsewhere, so another form may be lower in them. Each value is for the lowest structure found in which the adsorbate stays whole, counted from the clean slab and the free adsorbate, and is negative for binding. A member that reacted in every start, or in effect in its lowest structure, is missing. Reactions weren't searched for and no barrier was calculated, so a member with no remark on a lower product may be only metastable too. Members can also differ in their cell, as each one's coverage shows, and unlike surfaces in their slab's thickness and in how fully they're ended."], "members": [{"member": "HfCl4", "note": "0.6 per nm²; Hf bonded to the surface's F at 1.99 Å, with 1 In–O and 1 In–F bonds of the slab opened; its class is unchecked against measurements", "r²SCAN+rVV10": -2.79, "rev-vdW-DF2": -2.15, "RPBE-D3": -1.79, "HSE06-D3": -2.93, "ωB97M-V": -2.92}, {"member": "Hf(NMe2)4", "note": "0.6 per nm²; Hf bonded to the surface's O at 2.19 Å, with 1 In–O and 1 In–F bonds of the slab opened; its class is unchecked against measurements", "r²SCAN+rVV10": -3.16, "rev-vdW-DF2": -2.32, "RPBE-D3": -1.99, "HSE06-D3": -3.08, "ωB97M-V": -3.35}, {"member": "HfCp(NMe2)3", "note": "0.6 per nm²; Hf bonded to the surface's F at 2.10 Å, with 1 In–F bond of the slab opened; its class is unchecked against measurements", "r²SCAN+rVV10": -2.64, "rev-vdW-DF2": -1.98, "RPBE-D3": -1.8, "HSE06-D3": -2.61, "ωB97M-V": -2.79}, {"member": "Hf(NEtMe)4", "note": "0.6 per nm²; Hf bonded to the surface's F at 2.05 Å, with 1 In–F bond of the slab opened; its class is unchecked against measurements", "r²SCAN+rVV10": -2.92, "rev-vdW-DF2": -2.27, "RPBE-D3": -2.11, "HSE06-D3": -2.94, "ωB97M-V": -3.05}], "agreement": {"margin": 0.05, "all methods": {"on_each_member's_sign": {"agree": 4, "disagree": 0}, "on_each_pair's_order": {"agree": 3, "disagree": 1, "too_close_to_tell": 2}}, "rev-vdW-DF2 against r²SCAN+rVV10": {"on_each_member's_sign": {"agree": 4, "disagree": 0}, "on_each_pair's_order": {"agree": 5, "disagree": 0, "too_close_to_tell": 1}, "mean_difference": 0.698, "mean_absolute_difference_as_percent_of_the_mean_size": 24.2, "mean_absolute_difference_in_changes_between_members_as_percent_of_their_mean_size": 36.1}, "RPBE-D3 against r²SCAN+rVV10": {"on_each_member's_sign": {"agree": 4, "disagree": 0}, "on_each_pair's_order": {"agree": 4, "disagree": 1, "too_close_to_tell": 1}, "mean_difference": 0.955, "mean_absolute_difference_as_percent_of_the_mean_size": 33.2, "mean_absolute_difference_in_changes_between_members_as_percent_of_their_mean_size": 73.4}, "HSE06-D3 against r²SCAN+rVV10": {"on_each_member's_sign": {"agree": 4, "disagree": 0}, "on_each_pair's_order": {"agree": 5, "disagree": 0, "too_close_to_tell": 1}, "mean_difference": -0.0125, "mean_absolute_difference_as_percent_of_the_mean_size": 2.3, "mean_absolute_difference_in_changes_between_members_as_percent_of_their_mean_size": 42.0}, "ωB97M-V against r²SCAN+rVV10": {"on_each_member's_sign": {"agree": 4, "disagree": 0}, "on_each_pair's_order": {"agree": 6, "disagree": 0}, "mean_difference": -0.15, "mean_absolute_difference_as_percent_of_the_mean_size": 5.2, "mean_absolute_difference_in_changes_between_members_as_percent_of_their_mean_size": 11.8}}}]}